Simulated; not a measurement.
{"title": "Ordered monolayers of R–NH₂ (R = phenyl) on bare ZrN(100)", "method": "Plane-wave PAW DFT in VASP 6.6.1, at 0 K with no vibrations. rev-vdW-DF2 relaxed the structures, and r²SCAN+rVV10, optB88-vdW and BEEF-vdW are single points on those. The three vdW-DFs use VASP's recommended PAW datasets at 500 eV, and r²SCAN+rVV10 harder ones at 600 eV. The single points have real-space projectors, a dipole correction and on a metal a finer mesh of k-points than the relaxations. Smearing is Gaussian, of 0.15 eV on a metal and otherwise 0.03, and energies are extrapolated to none. At each density, rigid molecules with extended chains were packed from random starts, the learned potential PET-MAD-S with D3 relaxed and varied the best of those, and DFT relaxed the lowest few. The free molecule is the lowest of up to four conformers, with its chain extended. Further searches started with a ring lying flat on the face, and at each density also with an upright molecule beside it. That one was free to leave the face.", "known_errors": "This kind of calculation missed our marks against measured monolayers, each of which was compared at its measured density, or else at the one with the lowest energy per molecule. For 33 layers the change of work function was off by 0.5 to 0.6 eV (69 to 87%, by the functional), mostly too negative, which is about as poor as guessing one value. Only 8 of those were measured from a clean face, and there rev-vdW-DF2 was off by 0.4 eV (56%). The tilts of 22 were off by 23° (109%), mostly too large. The thicknesses of 13 were off by 18%, and the densities of 18 by 19%, both mostly too small. The energies are unchecked. A second, harder search of 55 random layers found a packing over 0.1 eV lower for 3 of them, by up to 0.3 eV (16%). It moved their changes of work function, which depend strongly on the packing, by about 0.14 eV (12%) on average, and by up to 1.6 eV. Finer k-points moved 16 layers' energies by at most 0.02 eV (0.3% on average). The layer is a perfect crystal with at most three molecules in its cell, on a flat face. So small a cell can space the heads unevenly, which overstates a layer's crowding. A real layer has disordered chains, domains and pinholes, and may rebuild the face, as thiolates do on Cu, Ag and Au by binding adatoms. The search started from the stated form of the head, with acidic protons free to move, so another form may be lower. No barrier to forming the layer, or to its falling apart, was calculated. The energies leave out the entropy that a gas loses on binding, and any solvent, so they don't by themselves say which density forms. ", "face": {"name": "bare ZrN(100)", "made": "The slab was cut from the bulk crystal, with 4 atomic layers. The lowest 2 are held at the bulk's places. It keeps the lattice constants of r²SCAN+rVV10, and was relaxed again in each layer's own cell.", "known_error": "This slab is thin: with four more planes, one layer's change of work function went from 0.13 to 0.28 eV, and the energy moved by at most 0.05 eV (4%)."}, "molecule": {"formula": "C₆H₇N", "smiles": "Nc1ccccc1", "R": "phenyl"}, "equation": "R–NH₂ → RNH₂*", "notation": "* marks what is on the face, and a negative energy is downhill from the clean face and the gas. A tilt is from the face's normal, and the thickness runs from the clean face's highest atom to each molecule's highest, both other than H, and is averaged over the cell's molecules. The change of work function is that of the vacuum level over the face, against that under the slab.", "layers": [{"molecules_per_nm²": 4.77, "area_per_molecule_Å²": 21.0, "molecules_in_the_cell": 2, "k_points": "6×7", "energy_of_the_equation_per_molecule_eV": {"rev-vdW-DF2": -1.05, "r²SCAN+rVV10": -1.18, "optB88-vdW": -1.25, "BEEF-vdW": -0.63}, "energy_per_area_in_rev-vdW-DF2_eV_per_nm²": -5.0, "change_of_work_function_eV": {"rev-vdW-DF2": -0.85, "r²SCAN+rVV10": -0.73, "optB88-vdW": -0.79, "BEEF-vdW": -0.81}, "work_function_of_the_clean_slab_eV": {"rev-vdW-DF2": 2.73, "r²SCAN+rVV10": 2.29, "optB88-vdW": 2.7, "BEEF-vdW": 2.71}, "tilt_of_each_tail_degrees": [44, 18], "thickness_Å": 6.0, "each_molecule's_bonds_to_the_face_Å": ["N–Zr 2.50", "N–Zr 2.57"], "packings_relaxed_with_the_potential": 78, "DFT's_other_packings_above_it_eV_per_molecule": [0.02, 0.04, 0.07]}, {"molecules_per_nm²": 3.82, "area_per_molecule_Å²": 26.2, "molecules_in_the_cell": 2, "k_points": "4×9", "energy_of_the_equation_per_molecule_eV": {"rev-vdW-DF2": -1.21, "r²SCAN+rVV10": -1.37, "optB88-vdW": -1.4, "BEEF-vdW": -0.75}, "energy_per_area_in_rev-vdW-DF2_eV_per_nm²": -4.6, "change_of_work_function_eV": {"rev-vdW-DF2": -0.51, "r²SCAN+rVV10": -0.35, "optB88-vdW": -0.45, "BEEF-vdW": -0.46}, "work_function_of_the_clean_slab_eV": {"rev-vdW-DF2": 2.73, "r²SCAN+rVV10": 2.29, "optB88-vdW": 2.71, "BEEF-vdW": 2.71}, "tilt_of_each_tail_degrees": [50, 59], "thickness_Å": 5.1, "each_molecule's_bonds_to_the_face_Å": ["N–Zr 2.45", "N–Zr 2.51, C–Zr 3.04"], "packings_relaxed_with_the_potential": 80, "DFT's_other_packings_above_it_eV_per_molecule": [0.03, 0.05]}, {"molecules_per_nm²": 3.18, "area_per_molecule_Å²": 31.4, "molecules_in_the_cell": 2, "k_points": "6×4", "energy_of_the_equation_per_molecule_eV": {"rev-vdW-DF2": -1.29, "r²SCAN+rVV10": -1.46, "optB88-vdW": -1.46, "BEEF-vdW": -0.72}, "energy_per_area_in_rev-vdW-DF2_eV_per_nm²": -4.1, "change_of_work_function_eV": {"rev-vdW-DF2": -0.45, "r²SCAN+rVV10": -0.3, "optB88-vdW": -0.4, "BEEF-vdW": -0.37}, "work_function_of_the_clean_slab_eV": {"rev-vdW-DF2": 2.74, "r²SCAN+rVV10": 2.31, "optB88-vdW": 2.72, "BEEF-vdW": 2.72}, "tilt_of_each_tail_degrees": [87, 51], "thickness_Å": 4.0, "each_molecule's_bonds_to_the_face_Å": ["N–Zr 2.48, C–Zr 2.84, C–Zr 2.89, C–Zr 3.06", "N–Zr 2.50"], "packings_relaxed_with_the_potential": 54, "DFT's_other_packings_above_it_eV_per_molecule": [0.04, 0.04, 0.06], "doubts": ["Some of these results are doubtful; see the notes after them."], "notes_on_the_results": {"doubts": ["A ring has leant over, and binds the metal through its own carbons, so its values are unlike an upright layer's, which in BEEF-vdW is often the lower."]}}], "between_the_densities": {"molecules_per_nm²_with_the_lowest_energy_per_molecule": {"rev-vdW-DF2": 3.18, "r²SCAN+rVV10": 3.18, "optB88-vdW": 3.18, "BEEF-vdW": 3.82}, "one_density_is_within_0.05_eV_of_the_lowest_in_every_method": true, "energy_of_each_added_molecule_eV": {"from 3.18 to 3.82 per nm²": {"rev-vdW-DF2": -0.8, "r²SCAN+rVV10": -0.9, "optB88-vdW": -1.1, "BEEF-vdW": -0.9}, "from 3.82 to 4.77 per nm²": {"rev-vdW-DF2": -0.4, "r²SCAN+rVV10": -0.4, "optB88-vdW": -0.6, "BEEF-vdW": -0.2}}, "note": "An added molecule's energy is a small difference between two layers, which magnifies their errors several times."}, "structure_of_one_layer": {"molecules_per_nm²": 4.77, "cell_Å": [[6.284, 3.591, 0.0], [-5.386, 3.591, 0.0], [0.0, 0.0, 30.0]], "atoms_Å": ["Zr -0.45 2.24 1.00 held", "N 1.80 2.69 1.00 held", "Zr 1.80 2.69 3.29 held", "N 4.04 3.14 3.29 held", "Zr 4.04 3.14 5.59", "N -0.01 -0.01 5.59", "Zr 0.01 0.01 7.81", "N -3.14 4.03 7.94", "Zr 1.35 4.94 1.00 held", "N -2.69 1.80 1.00 held", "Zr -2.69 1.80 3.29 held", "N -0.45 2.24 3.29 held", "Zr -0.43 2.24 5.58", "N 1.80 2.70 5.60", "Zr 1.79 2.70 7.85", "N 4.04 3.14 7.93", "Zr -3.14 4.04 1.00 held", "N -0.90 4.49 1.00 held", "Zr -0.90 4.49 3.29 held", "N 1.35 4.94 3.29 held", "Zr 1.35 4.93 5.59", "N -2.69 1.80 5.61", "Zr -2.69 1.79 7.78", "N -0.46 2.24 7.91", "Zr 4.04 3.14 1.00 held", "N 0.00 0.00 1.00 held", "Zr 0.00 0.00 3.29 held", "N -3.14 4.04 3.29 held", "Zr -3.16 4.05 5.59", "N -0.90 4.48 5.60", "Zr -0.90 4.48 7.76", "N 1.35 4.94 7.92", "N 1.65 2.35 10.32", "C 0.96 3.10 11.33", "C -0.37 3.49 11.11", "C -1.05 4.18 12.12", "C -0.44 4.48 13.33", "C 0.89 4.09 13.54", "C 1.58 3.40 12.55", "H 2.60 2.13 10.63", "H 1.18 1.45 10.14", "H -0.88 3.17 10.19", "H -2.10 4.44 11.98", "H -0.98 5.03 14.11", "H 1.38 4.31 14.49", "H 2.60 3.06 12.73", "N 0.57 6.66 10.30", "C 0.71 7.11 11.64", "C 1.89 6.86 12.35", "C 2.01 7.28 13.68", "C 0.95 7.94 14.31", "C -0.22 8.20 13.59", "C -0.33 7.80 12.26", "H 1.01 5.73 10.15", "H -0.41 6.59 10.01", "H 2.70 6.31 11.87", "H 2.93 7.09 14.22", "H 1.04 8.26 15.35", "H -1.05 8.73 14.06", "H -1.24 8.01 11.69"]}, "run_times": ["rev-vdW-DF2 relaxation of a molecule in VASP, with the learned potential PET-MAD-S choosing the steps (14 atoms): 173 s on 32 vCPUs (AMD EPYC).", "single points of a molecule in VASP, in rev-vdW-DF2, optB88-vdW, BEEF-vdW (14 atoms): 214 s on 32 vCPUs (AMD EPYC).", "single points of a molecule in VASP, in r²SCAN+rVV10 (14 atoms): 139 s on 32 vCPUs (AMD EPYC).", "search over packings with the learned potential PET-MAD-S and D3, 7 runs (60 to 76 atoms): 229 to 529 s each on 32 vCPUs (AMD EPYC, Intel Xeon).", "rev-vdW-DF2 relaxation in VASP, with the learned potential PET-MAD-S choosing the steps, 8 runs (60 to 76 atoms): 640 to 2,411 s each on 32 vCPUs (AMD EPYC).", "rev-vdW-DF2 relaxation in VASP, with the learned potential PET-MAD-S choosing the steps, 13 runs (24 to 48 atoms): 516 to 1,689 s each on 16 vCPUs (AMD EPYC, Intel Xeon).", "single points in VASP, in rev-vdW-DF2, optB88-vdW, BEEF-vdW, 6 runs (60 to 76 atoms): 1,630 to 2,949 s each on 32 vCPUs (AMD EPYC, Intel Xeon).", "single points in VASP, in rev-vdW-DF2, optB88-vdW, BEEF-vdW, 8 runs (24 to 48 atoms): 1,363 to 2,790 s each on 16 vCPUs (AMD EPYC, Intel Xeon).", "single points in VASP, in r²SCAN+rVV10, 6 runs (32 to 76 atoms): 1,460 to 3,985 s each on 32 vCPUs (AMD EPYC).", "single points in VASP, in rev-vdW-DF2, with spin, 3 runs (60 to 76 atoms): 608 to 1,310 s each on 32 vCPUs (AMD EPYC, Intel Xeon).", "search over packings with the learned potential PET-MAD-S and D3, 2 runs (38 atoms): 119 to 162 s each on 16 vCPUs (AMD EPYC, Intel Xeon)."]}